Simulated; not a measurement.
{"formula": "LuSbI6", "space_group": "C2", "property": "effective masses", "method": {"name": "r²SCAN+rVV10 without spin–orbit coupling or phonons, as the bare bands' conductivity masses, averaged over each edge's carriers at 300 K", "program": "The DFT code and BoltzTraP2 26.3.1", "known_error": "In our tests against HSE06 with spin–orbit coupling, r²SCAN's mean masses were 8% off for the electrons of 12 semiconductors and 13% off for the holes of nine, which were mostly too light."}, "notes": ["The layers lie in the ab plane.", "A carrier's mass is the harmonic mean over directions.", "The distance to the next band is the least at one k-point, among the states within 0.1 eV of the edge.", "Spin–orbit coupling on its heavy atoms can change the masses markedly.", "Coordinates of k are in the reciprocal axes of the conventional cell.", "The remaining notes are on the crystal's structure and ground state.", "The gap of a halide in r²SCAN+rVV10 is typically 25 to 35% too narrow, by our tests.", "With spin–orbit coupling a gap in r²SCAN+rVV10 is usually too narrow, so it needn't be nearer the real one than the gap without."], "structure": {"cell": {"a": 7.424, "b": 12.857, "c": 7.347, "beta": 109.47}, "sites": [["Lu", "2a", 0, 0, 0], ["Sb", "2a", 0, 0.3333, 0], ["I", "4c", 0.24, 0.1635, 0.253], ["I", "4c", 0.2441, 0.9977, 0.7514], ["I", "4c", 0.2482, 0.8385, 0.2492]], "relaxed_in": "r²SCAN+rVV10", "starting_structure": "a guess, made by putting other elements into another crystal's structure, and relaxing or resizing it with learned potentials"}, "values": {"electron_mass_mₑ": 1.3, "electron_masses_by_direction_mₑ": {"at 5° from [101]": 0.6, "along b": 3.0, "at 4° from [10−1]": 3.8}, "electron_mass_within_layers_mₑ": 2.1, "electron_density_of_states_mass_mₑ": 3.0, "effective_density_of_conduction_states_at_300_K_per_cm3": 1.3e+20, "conduction_bottom_at": "zone-boundary point k = (0.5, 0.5, −0.5)", "distance_to_the_next_conduction_band_eV": 0.15, "hole_mass_mₑ": 1.2, "hole_masses_by_direction_mₑ": {"at 9° from the normal to the bc plane": 0.77, "at 9° from c": 1.5, "along b": 1.7}, "hole_mass_within_layers_mₑ": 1.1, "hole_density_of_states_mass_mₑ": 3.1, "effective_density_of_valence_states_at_300_K_per_cm3": 1.4e+20, "valence_top_at": "near k = (0.21, 0.21, 0.18)", "distance_to_the_next_valence_band_eV": 0.32}, "ground_state": {"method": "r²SCAN+rVV10", "program": "dft", "energy_above_hull_meV_per_atom": 3, "magnetic_order": "none"}, "run_times": {"this_property": ["r²SCAN+rVV10 single point with band energies, 5 runs (8 atoms, 3×3×3 k-mesh): from 22 s (bands at 55 k-points) to 39 s (bands at 320 k-points) on 16 vCPUs (Intel Xeon), summing to 2.6 min.", "r²SCAN+rVV10 single point with band energies (8 atoms, 3×3×3 k-mesh, bands at 1 k-point): 14 s on 4 vCPUs (Intel Xeon).", "BoltzTraP2, band interpolation and Boltzmann transport (8 atoms, 5 bands, 582 irreducible k-points): 6 s on 4 vCPUs (AMD EPYC).", "Together these used 43 vCPU-minutes."]}}